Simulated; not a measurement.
{"material": "Pm-3m CoGa(110) on I4₁/amd CaCrO₄(100)", "family": "metals on semiconductors and insulators", "design": {"substrate": "CaCrO4", "film": "CoGa", "fit": 1}, "method": "One abrupt interface between two stoichiometric slabs in vacuum, at 0 K, with the film strained to the substrate. Indices are on the axes of each space group's standard setting. Each crystal was relaxed beforehand in r²SCAN+rVV10 in VASP. The learned potential PET-MAD ranked its faces and endings, and with D3 chose the arrangement, and but for magnetic metals and some other magnets set the film's thinning and inner displacements and each slab's far face, which DFT holds as they are. r²SCAN+rVV10 in our DFT code (PAW, 480 eV, dipole correction) relaxed up to 6 Å on each side of the interface, and the same atoms of each slab alone, for up to three pairs of endings. The values are those of the pair with the highest work of separation less the cost of its two cuts, which is the potential's less what the bare slabs gain in DFT. Band edges are those of the unstrained bulk crystals in HSE06, plus any spin–orbit shift from r²SCAN in VASP, lined up by the atoms' potentials in each slab's middle, and followed to the interface along any field there.", "check_against_measurements": {"summary": "The barriers were compared with published measurements on 249 pairs, whatever face was measured and with a pair's two barriers related by its measured gap, and were 0.45 eV off for electrons and 0.53 for holes (root mean square), with the largest misses on wide gaps. Their differences between two substrates under one metal beat predicting none, though for electrons only narrowly without the gaps of over 5 eV, but those between two metals on one substrate didn't: they were 0.44 eV off against 0.38, though 70% of those measured at 0.2 eV or more had the right sign. The works were compared with those of 62 pairs, mostly from liquid drops on ceramics or glass and then raised by 28% (the median by which the solid metals' calculated surface energies exceed their liquids' measured surface tensions), and were 0.76 J/m² too high on average, most of all on nitrides, SiC and diamond, and their differences were worse than predicting none (1.04 against 0.54 J/m²). The dipole is unchecked. Where two metals' barriers were calculated to differ by 0.65 eV or more, the measured difference was typically a third of that, so a ranking of metals is the calculation's, and may not hold in real contacts. The 25 electron barriers that were calculated at 0.6 eV or less, with 1.5 eV or more for holes, were 0.5 eV too low on average. About a fifth of the library was added after this comparison: most of its magnets, ordered alloys and semimetals, every crystal of over 24 atoms, and those with Pr, Nd or a noble gas. Eleven electron barriers with those metals, seven of them Cr's, were then 0.77 eV off, or 0.43 without Cr on BN, which was 2.2 eV too low. Three more were stopped unfinished.", "properties": {"electron barrier": {"bar": "missed, with an error in a change of substrate of 0.63 eV, against a bar of 0.40 and 1.31 for predicting no change", "least_change_taken_as_resolved": "0.65 eV"}, "hole barrier": {"bar": "missed, with an error in a change of substrate of 0.80 eV, against a bar of 0.40 and 1.71 for predicting no change", "least_change_taken_as_resolved": "0.8 eV"}}, "failed": {"a barrier's change between two metals on one substrate": "an error of 0.44 eV, against a bar of 0.40 and 0.38 for predicting no change", "work of separation": "an error in a change of 1.04 J/m², against a bar of 0.45 and 0.54 for predicting no change"}}, "known_limit": "Against measurements of liquid metals on crystals with a gap, this method's works of separation did worse than predicting no change. They are those of ideal, clean faces, and can be many times the measured ones, above all on diamond, SiC and nitrides. Our DFT code often warns that a k-mesh, which is shifted off Γ, lacks the crystal's symmetry. For 107 bulk crystals with that warning, the HSE06 gaps were within 0.1 eV of VASP's. Its effect on the slabs is untested.", "warnings": ["CoGa is taken to have no magnetic order, and so has no spin here, whether or not r²SCAN would give it a moment.", "Nothing tests how far the two crystals would react in time, or whether this interface could be grown. Other faces, endings or oxygen contents can give very different values."], "caution": "Some of these results are doubtful; see the notes after them.", "substrate": {"formula": "CaCrO4", "space_group": "I4_1/amd", "lattice_lengths_A": [7.217, 7.217, 6.256], "face": "(100)", "cells_in_the_ending": 1, "outer_planes_before_relaxing": "O₂, Ca₂Cr₂O₄ at 1.3 Å, O₂ at 2.6 Å", "on_the_relaxed_bare_face": "each element's outermost atom lies at a depth of 0.0 Å for O, 1.2 Å for Cr and 1.3 Å for Ca", "hse06_gap_eV": 3.56, "r2scan_rvv10_gap_without_spin_orbit_coupling_eV": 2.47, "spin_orbit_coupling_included": false, "bare_ionisation_energy_eV": 8.57, "bare_electron_affinity_eV": 5.01}, "film": {"formula": "CoGa", "space_group": "Pm-3m", "lattice_lengths_A": [2.836, 2.836, 2.836], "face": "(110)", "cells_in_the_ending": 1, "outer_planes_before_relaxing": "CoGa, CoGa at 2.0 Å", "on_the_relaxed_bare_face": "each element's outermost atom lies at a depth of 0.0 Å for Ga and 0.3 Å for Co", "note": "The lattice lengths are the unstrained crystal's, and the bare levels the strained film's.", "bare_work_function_eV": 4.99}, "fit": "8 cells of CoGa(110) on 2 of CaCrO₄(100), with [1-1-1] along [01-1], in 90.3 Å² and 216 atoms; the film is strained by +2.4% and −3.1% in the plane and +0.4% along its normal", "values": {"electron_barrier_eV": 0.29, "hole_barrier_eV": 3.27, "work_of_separation_J_per_m2": 0.73, "shortest_distance_across_A": 1.87, "interface_dipole_eV": -0.31}, "standard_errors": {"electron_barrier_eV": 0.2, "hole_barrier_eV": 0.2, "interface_dipole_eV": 0.2}, "definitions": {"electron_barrier_eV": "The substrate's conduction edge less the Fermi level.", "hole_barrier_eV": "The Fermi level less the substrate's valence edge.", "work_of_separation_J_per_m2": "The energy to part the interface into two relaxed slabs, with the film still strained.", "shortest_distance_across_A": "The shortest distance between an atom of the substrate and one of the film.", "interface_dipole_eV": "How far joining raises the film's levels against the substrate's, from where a common vacuum level puts them.", "standard_errors": "Rough allowances for tied endings, a field in a slab, charge in r²SCAN's bands or a semimetal's gap on the k-mesh. They aren't statistical, and leave out the method's own error."}, "search": ["the learned potential PET-MAD, with D3's dispersion, relaxed 32 placings, and has a work of separation of 0.82 J/m² for this one", "CaCrO₄ ends, before relaxing and in one cell of its face, in O₂, Ca₂Cr₂O₄ at 1.3 Å, O₂ at 2.6 Å", "CoGa ends, before relaxing and in one cell of its face, in CoGa, CoGa at 2.0 Å"], "other_endings": [], "bonding": "shortest distance across 1.87 Å (Co–O, the film's atom first); contacts within 1.17 times their covalent radii and 0.7 Å of both atoms' shortest: Co–O 3.3 per nm² at 1.87–1.99 Å, Ga–O 2.2 per nm² at 1.96–2.19 Å, Ga–Ca 2.2 per nm² at 3.39–3.40 Å, Co–Ca 1.1 per nm² at 3.53 Å", "structure": {"cell_A": [[6.256, 7.217, 0.0], [-6.256, 7.217, 0.0], [0.0, 0.0, 43.2]], "symbols": "O O Ca Ca Cr Cr O O O O O O O O Ca Ca Cr Cr O O O O O O O O Ca Ca Cr Cr O O O O O O O O Ca Ca Cr Cr O O O O O O O O Ca Ca Cr Cr O O O O O O O O Ca Ca Cr Cr O O O O O O O O Ca Ca Cr Cr O O O O O O O O Ca Ca Cr Cr O O O O O O O O Ca Ca Cr Cr O O O O O O O O Ca Ca Cr Cr O O O O O O Co Ga Co Ga Co Ga Co Ga Co Ga Co Ga Co Ga Co Ga Co Ga Co Ga Co Ga Co Ga Co Ga Co Ga Co Ga Co Ga Co Ga Co Ga Co Ga Co Ga Co Ga Co Ga Co Ga Co Ga Co Ga Co Ga Co Ga Co Ga Co Ga Co Ga Co Ga Co Ga Co Ga Co Ga Co Ga Co Ga Co Ga Co Ga Co Ga Co Ga Co Ga Co Ga Co Ga Co Ga Co Ga Co Ga Co Ga Co Ga", "substrate_atoms": 120, "positions_from_the_learned_potential_A": [[-4.13, 7.2, 7.05], [2.57, 3.6, 7.05], [-1.62, 10.81, 8.4], [-6.2, 7.21, 8.4], [-3.1, 7.21, 8.28], [1.54, 3.6, 8.28], [4.18, 5.91, 8.24], [0.52, 4.9, 8.23], [-2.08, 8.51, 8.22], [0.52, 2.3, 8.22], [2.51, 3.59, 9.62], [-4.07, 7.21, 9.62], [-1.01, 10.82, 10.63], [-0.55, 7.22, 10.63], [-4.68, 7.22, 11.9], [3.12, 3.61, 11.9], [-0.01, 3.61, 11.93], [-1.56, 7.22, 11.92], [0.99, 2.31, 11.94], [-2.55, 8.51, 11.93], [0.99, 4.91, 11.93], [3.71, 5.91, 11.92], [5.7, 7.22, 13.22], [-1.01, 10.83, 13.22], [-4.14, 7.22, 14.21], [2.57, 3.61, 14.21], [-1.56, 10.83, 15.52], [0.0, 0.0, 15.52], [-3.13, 7.22, 15.52], [1.56, 3.61, 15.52], [4.14, 5.91, 15.52], [0.55, 4.92, 15.52], [-2.12, 8.53, 15.52], [0.55, 2.3, 15.52], [2.57, 3.61, 16.83], [-4.14, 7.22, 16.83], [-1.01, 10.83, 17.82], [-0.55, 7.22, 17.82], [-4.68, 7.22, 19.08], [-3.12, 10.83, 19.04], [0.01, 3.62, 19.1], [-1.55, 7.22, 19.12], [1.0, 2.31, 19.12], [-2.55, 8.52, 19.12], [1.0, 4.92, 19.08], [3.7, 5.92, 19.12], [5.72, 7.19, 20.41], [-0.99, 10.83, 20.42], [-4.13, 7.22, 21.45], [2.54, 3.7, 21.32], [-1.58, 10.88, 22.63], [-6.22, 7.26, 22.61], [-3.15, 7.2, 22.76], [1.55, 3.69, 22.61], [4.18, 6.01, 22.92], [0.54, 4.98, 22.74], [-2.18, 8.54, 22.85], [0.59, 2.36, 22.73], [2.64, 3.71, 23.89], [-4.19, 7.09, 24.09], [2.12, 7.2, 7.05], [2.57, 10.82, 7.05], [-1.62, 3.6, 8.4], [0.05, 7.21, 8.4], [3.16, 7.21, 8.28], [1.54, 10.81, 8.28], [-2.08, 5.91, 8.24], [0.52, 12.11, 8.23], [4.17, 8.51, 8.22], [0.52, 9.51, 8.22], [2.51, 10.81, 9.62], [2.19, 7.21, 9.62], [-1.01, 3.6, 10.63], [5.7, 7.22, 10.63], [1.58, 7.22, 11.9], [3.12, 10.82, 11.9], [-0.01, 10.82, 11.93], [4.7, 7.22, 11.92], [0.99, 9.52, 11.94], [3.7, 8.51, 11.93], [0.99, 12.12, 11.93], [-2.55, 5.91, 11.92], [-0.55, 7.22, 13.22], [-1.01, 3.61, 13.22], [2.12, 7.22, 14.21], [2.57, 10.83, 14.21], [-1.56, 3.61, 15.52], [0.0, 7.22, 15.52], [3.13, 7.22, 15.52], [1.56, 10.83, 15.52], [-2.12, 5.91, 15.52], [0.55, 12.14, 15.52], [4.14, 8.53, 15.52], [0.55, 9.52, 15.52], [2.57, 10.83, 16.83], [2.12, 7.22, 16.83], [-1.01, 3.61, 17.82], [5.7, 7.22, 17.82], [1.58, 7.22, 19.11], [-3.13, 3.61, 19.07], [0.0, 10.83, 19.1], [4.7, 7.21, 19.11], [1.0, 9.53, 19.11], [3.71, 8.52, 19.15], [1.0, 12.13, 19.11], [-2.54, 5.92, 19.14], [-0.54, 7.24, 20.43], [-0.99, 3.64, 20.41], [2.12, 7.23, 21.56], [2.53, 10.84, 21.4], [-1.57, 3.68, 22.59], [-0.03, 7.28, 22.67], [3.21, 7.34, 22.77], [1.53, 10.86, 22.7], [-2.1, 5.93, 22.78], [0.52, 12.16, 22.75], [4.24, 8.61, 22.64], [0.53, 9.55, 22.83], [2.58, 10.89, 24.01], [2.32, 7.53, 24.21], [-3.55, 9.57, 35.85], [-1.99, 11.37, 36.15], [-1.6, 10.02, 33.93], [2.31, 3.7, 33.96], [-3.55, 9.57, 31.94], [-1.98, 11.37, 31.97], [-1.58, 10.02, 29.98], [2.31, 3.71, 29.96], [-3.56, 9.58, 27.99], [-1.97, 11.38, 27.99], [-1.57, 10.04, 26.11], [2.29, 3.7, 25.81], [-0.42, 13.18, 35.85], [-5.11, 7.76, 36.15], [-4.72, 6.41, 33.93], [5.44, 7.31, 33.96], [-0.42, 13.18, 31.94], [-5.11, 7.76, 31.97], [-4.71, 6.41, 29.96], [5.45, 7.31, 29.95], [-0.38, 13.18, 27.97], [-5.1, 7.76, 27.95], [-4.74, 6.49, 25.86], [5.43, 7.32, 25.87], [1.92, 5.06, 35.85], [3.49, 6.86, 36.15], [3.88, 5.51, 33.93], [1.53, 6.41, 33.96], [1.93, 5.06, 31.94], [3.49, 6.86, 31.97], [3.89, 5.51, 29.97], [1.53, 6.41, 29.95], [1.92, 5.05, 27.98], [3.47, 6.86, 27.96], [3.89, 5.49, 26.11], [1.44, 6.38, 25.84], [-1.21, 1.45, 35.85], [0.36, 3.25, 36.15], [0.75, 1.9, 33.93], [-1.6, 2.8, 33.96], [-1.2, 1.45, 31.94], [0.36, 3.25, 31.97], [0.74, 1.9, 29.97], [-1.61, 2.8, 29.95], [5.01, 8.65, 27.99], [0.34, 3.25, 27.98], [0.74, 1.9, 26.1], [-1.56, 2.75, 25.87], [1.14, 7.76, 35.85], [2.71, 9.57, 36.15], [3.1, 8.21, 33.93], [0.75, 9.12, 33.96], [1.14, 7.76, 31.94], [2.71, 9.57, 31.97], [3.09, 8.22, 29.97], [0.76, 9.12, 29.95], [1.14, 7.76, 27.97], [2.7, 9.56, 27.88], [3.11, 8.14, 25.94], [0.68, 9.12, 25.85], [-1.99, 4.16, 35.85], [-0.42, 5.96, 36.15], [-0.03, 4.6, 33.93], [-2.38, 5.51, 33.96], [-1.98, 4.15, 31.94], [-0.42, 5.96, 31.97], [-0.04, 4.6, 29.98], [-2.39, 5.51, 29.95], [-2.02, 4.14, 27.99], [-0.43, 5.95, 27.99], [-0.07, 4.58, 26.07], [-2.33, 5.51, 25.88], [0.36, 10.47, 35.85], [-4.33, 5.06, 36.15], [2.31, 10.92, 33.93], [-0.03, 11.82, 33.96], [0.36, 10.47, 31.94], [-4.33, 5.06, 31.97], [2.32, 10.92, 29.95], [-0.01, 11.83, 29.95], [0.4, 10.49, 27.97], [-4.33, 5.07, 27.86], [2.3, 10.91, 25.85], [-0.06, 11.85, 25.8], [-2.77, 6.86, 35.85], [-1.2, 8.67, 36.15], [-0.81, 7.31, 33.93], [-3.16, 8.21, 33.96], [-2.77, 6.86, 31.94], [-1.2, 8.67, 31.97], [-0.81, 7.31, 29.98], [-3.16, 8.22, 29.96], [-2.78, 6.86, 27.99], [-1.19, 8.67, 28.0], [-0.82, 7.32, 26.1], [-3.09, 8.26, 25.89]], "relaxed_positions_A": [[-4.13, 7.2, 7.05], [2.57, 3.6, 7.05], [-1.62, 10.81, 8.4], [-6.2, 7.21, 8.4], [-3.1, 7.21, 8.28], [1.54, 3.6, 8.28], [4.18, 5.91, 8.24], [0.52, 4.9, 8.23], [-2.08, 8.51, 8.22], [0.52, 2.3, 8.22], [2.51, 3.59, 9.62], [-4.07, 7.21, 9.62], [-1.01, 10.82, 10.63], [-0.55, 7.22, 10.63], [-4.68, 7.22, 11.9], [3.12, 3.61, 11.9], [-0.01, 3.61, 11.93], [-1.56, 7.22, 11.92], [0.99, 2.31, 11.94], [-2.55, 8.51, 11.93], [0.99, 4.91, 11.93], [3.71, 5.91, 11.92], [5.7, 7.22, 13.22], [-1.01, 10.83, 13.22], [-4.14, 7.22, 14.21], [2.57, 3.61, 14.21], [-1.56, 10.83, 15.52], [0.0, 0.0, 15.52], [-3.13, 7.22, 15.52], [1.56, 3.61, 15.52], [4.14, 5.91, 15.52], [0.55, 4.92, 15.52], [-2.12, 8.53, 15.52], [0.55, 2.3, 15.52], [2.57, 3.61, 16.83], [-4.14, 7.22, 16.83], [-1.01, 10.83, 17.82], [-0.55, 7.22, 17.82], [-4.68, 7.22, 19.11], [-3.11, 10.82, 19.06], [0.01, 3.61, 19.1], [-1.55, 7.22, 19.11], [1.0, 2.31, 19.1], [-2.56, 8.52, 19.11], [1.0, 4.92, 19.08], [3.69, 5.92, 19.11], [5.7, 7.18, 20.4], [-0.99, 10.83, 20.41], [-4.17, 7.21, 21.43], [2.55, 3.68, 21.29], [-1.62, 10.86, 22.66], [-6.23, 7.24, 22.62], [-3.17, 7.17, 22.74], [1.52, 3.68, 22.56], [4.16, 6.0, 22.92], [0.5, 4.97, 22.66], [-2.21, 8.52, 22.84], [0.57, 2.34, 22.68], [2.57, 3.71, 23.86], [-4.2, 7.02, 24.07], [2.12, 7.2, 7.05], [2.57, 10.82, 7.05], [-1.62, 3.6, 8.4], [0.05, 7.21, 8.4], [3.16, 7.21, 8.28], [1.54, 10.81, 8.28], [-2.08, 5.91, 8.24], [0.52, 12.11, 8.23], [4.17, 8.51, 8.22], [0.52, 9.51, 8.22], [2.51, 10.81, 9.62], [2.19, 7.21, 9.62], [-1.01, 3.6, 10.63], [5.7, 7.22, 10.63], [1.58, 7.22, 11.9], [3.12, 10.82, 11.9], [-0.01, 10.82, 11.93], [4.7, 7.22, 11.92], [0.99, 9.52, 11.94], [3.7, 8.51, 11.93], [0.99, 12.12, 11.93], [-2.55, 5.91, 11.92], [-0.55, 7.22, 13.22], [-1.01, 3.61, 13.22], [2.12, 7.22, 14.21], [2.57, 10.83, 14.21], [-1.56, 3.61, 15.52], [0.0, 7.22, 15.52], [3.13, 7.22, 15.52], [1.56, 10.83, 15.52], [-2.12, 5.91, 15.52], [0.55, 12.14, 15.52], [4.14, 8.53, 15.52], [0.55, 9.52, 15.52], [2.57, 10.83, 16.83], [2.12, 7.22, 16.83], [-1.01, 3.61, 17.82], [5.7, 7.22, 17.82], [1.58, 7.22, 19.16], [-3.12, 3.61, 19.1], [0.0, 10.82, 19.11], [4.7, 7.21, 19.11], [1.0, 9.52, 19.11], [3.7, 8.51, 19.14], [1.0, 12.12, 19.1], [-2.55, 5.92, 19.13], [-0.55, 7.24, 20.42], [-0.99, 3.63, 20.4], [2.1, 7.23, 21.57], [2.54, 10.84, 21.4], [-1.59, 3.66, 22.6], [-0.06, 7.26, 22.69], [3.21, 7.35, 22.78], [1.5, 10.84, 22.68], [-2.11, 5.91, 22.74], [0.48, 12.14, 22.73], [4.26, 8.6, 22.6], [0.49, 9.53, 22.77], [2.5, 10.86, 24.01], [2.35, 7.57, 24.24], [-3.54, 9.58, 35.91], [-1.97, 11.38, 36.21], [-1.58, 10.02, 33.99], [2.33, 3.71, 34.02], [-3.53, 9.57, 32.0], [-1.97, 11.38, 32.03], [-1.57, 10.03, 30.03], [2.33, 3.71, 30.01], [-3.53, 9.59, 28.04], [-1.95, 11.39, 28.05], [-1.56, 10.08, 26.16], [2.32, 3.72, 25.8], [-0.41, 13.18, 35.91], [-5.1, 7.77, 36.21], [-4.71, 6.42, 33.99], [5.46, 7.32, 34.02], [-0.41, 13.18, 32.0], [-5.1, 7.77, 32.03], [-4.7, 6.41, 30.0], [5.46, 7.31, 30.0], [-0.36, 13.19, 28.01], [-5.08, 7.76, 27.98], [-4.71, 6.51, 25.86], [5.46, 7.32, 25.91], [1.94, 5.06, 35.91], [3.5, 6.87, 36.21], [3.89, 5.51, 33.99], [1.55, 6.42, 34.02], [1.94, 5.06, 32.0], [3.5, 6.87, 32.03], [3.9, 5.52, 30.02], [1.55, 6.41, 30.0], [1.94, 5.06, 28.02], [3.49, 6.87, 27.99], [3.93, 5.48, 26.15], [1.48, 6.38, 25.85], [-1.19, 1.46, 35.91], [0.37, 3.26, 36.21], [0.76, 1.91, 33.99], [-1.58, 2.81, 34.02], [-1.19, 1.46, 32.0], [0.38, 3.26, 32.03], [0.76, 1.9, 30.02], [-1.59, 2.81, 30.0], [5.03, 8.66, 28.03], [0.36, 3.26, 28.02], [0.77, 1.92, 26.14], [-1.51, 2.76, 25.88], [1.15, 7.77, 35.91], [2.72, 9.58, 36.21], [3.11, 8.22, 33.99], [0.76, 9.12, 34.02], [1.16, 7.77, 32.0], [2.72, 9.58, 32.03], [3.11, 8.22, 30.01], [0.78, 9.12, 29.99], [1.17, 7.76, 28.01], [2.72, 9.56, 27.9], [3.15, 8.15, 25.97], [0.67, 9.15, 25.88], [-1.97, 4.16, 35.91], [-0.41, 5.97, 36.21], [-0.02, 4.61, 33.99], [-2.36, 5.52, 34.02], [-1.97, 4.16, 32.0], [-0.41, 5.97, 32.03], [-0.02, 4.61, 30.03], [-2.37, 5.52, 30.0], [-2.01, 4.15, 28.02], [-0.42, 5.95, 28.03], [-0.04, 4.6, 26.13], [-2.28, 5.52, 25.89], [0.37, 10.48, 35.91], [-4.32, 5.07, 36.21], [2.33, 10.93, 33.99], [-0.02, 11.83, 34.02], [0.38, 10.48, 32.0], [-4.32, 5.06, 32.03], [2.33, 10.93, 29.99], [0.0, 11.83, 30.0], [0.42, 10.49, 28.02], [-4.31, 5.08, 27.87], [2.35, 10.91, 25.87], [-0.03, 11.86, 25.8], [-2.76, 6.87, 35.91], [-1.19, 8.67, 36.21], [-0.8, 7.32, 33.99], [-3.15, 8.22, 34.02], [-2.75, 6.87, 32.0], [-1.19, 8.67, 32.03], [-0.8, 7.32, 30.03], [-3.15, 8.23, 30.0], [-2.76, 6.88, 28.02], [-1.17, 8.69, 28.03], [-0.79, 7.32, 26.15], [-3.05, 8.29, 25.91]], "largest_force_eV_per_A": 0.025}, "notes_on_the_results": {"warnings": ["The Fermi level has reached r²SCAN's own conduction band, whose carriers hold it back, so the barriers are less sure. The edges are read just behind the relaxed atoms."]}, "run_times": ["structure search with the learned potential PET-MAD and D3 (216 atoms): 331 s on 16 vCPUs (Intel Xeon).", "r²SCAN+rVV10 potentials and edges of a bulk crystal in our DFT code (12 atoms): 6 s on 16 vCPUs (Intel Xeon).", "HSE06 band edges of a bulk crystal in our DFT code (12 atoms): 11 s on 16 vCPUs (Intel Xeon).", "r²SCAN+rVV10 relaxation of a slab in our DFT code, 3 runs (96 to 216 atoms): 154 to 1,276 s each on 16 vCPUs (Intel Xeon).", "r²SCAN+rVV10 single point of a slab in our DFT code (216 atoms): 545 s on 60 vCPUs (Intel Xeon).", "r²SCAN+rVV10 single point of a slab in our DFT code, 2 runs (96 to 120 atoms): 261 to 451 s each on 16 vCPUs (Intel Xeon)."]}